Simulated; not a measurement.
{"formula": "Sr2Nb2O7", "space_group": "Cmcm", "property": "orbital make-up of the electronic states", "method": {"name": "r²SCAN, with Löwdin's projections of the states", "program": "our DFT code", "known_error": "In our tests on 61 crystals, our DFT code and VASP agreed within 0.05 eV on a centre and 1 point on a share nine times in ten, but another choice of orbitals often changes a share by 10 to 60% of itself, and typically moves a centre by 0.1 eV, or by 0.3 for an early metal's d and 0.7 for a metal's p."}, "notes": ["Our DFT code projects the states on free atoms' orbitals, made orthogonal by Löwdin's method, and our own script averages over energy, so counts and shares are approximate.", "A shell's centre is the mean energy of the middle 80% of its filled states, over all its element's atoms, and its marks are the means around their 10% and 90% points. Its count includes its share of the bonds, so a formally empty shell has one too.", "What a shell has below the lowest energy that is counted, as in the 2s bands of N, O and F, is left out, so its count can be short.", "Energies are from the valence-band top, and states are counted down to −12 eV. A shell may have gaps between its marks, so its centre is a mean and needn't be a level. Weight in a distant band can pull a mark far out, and the centre too.", "The shares of the highest filled and the lowest empty state are means over any states that are degenerate with them. Those within 0.3 eV can differ, since a flatter band nearby can outweigh that state.", "The rest of the states lies in shells that aren't named, such as most elements' outer s, or in no orbital, as between the atoms. Most metals' empty p shells aren't projected on, so their neighbours' counts and shares take in part of that weight.", "The empty d shell of Sr is projected on for the shares, and not for the counts.", "The d shell of Sr is wide enough to take in part of the neighbours' states, so its weight in the filled states can be too high.", "The remaining notes are on the crystal's structure and ground state.", "The gap in r²SCAN is typically 20 to 30% too narrow, by our tests."], "values": {"filled_shells": {"Nb 4d": {"electrons_per_atom": 2.5, "centre_eV": -3.65, "lower_mark_eV": -4.9, "upper_mark_eV": -2.2}, "O 2p": {"electrons_per_atom": 5.0, "centre_eV": -2.18, "lower_mark_eV": -4.3, "upper_mark_eV": -0.6}}, "shares_within_0.3_eV_of_the_valence_band_top_percent": {"O 2p": 98, "Sr 4d": 1, "the rest": 1}, "shares_within_0.3_eV_of_the_conduction_band_bottom_percent": {"Nb 4d": 80, "O 2p": 17, "Sr 4d": 2, "the rest": 1}, "shares_of_the_highest_filled_state_percent": {"O 2p": 98, "Sr 4d": 1, "the rest": 1}, "shares_of_the_lowest_empty_state_percent": {"Nb 4d": 84, "O 2p": 13, "Sr 4d": 3, "the rest": 1}}, "structure": {"cell": {"a": 3.968, "b": 27.192, "c": 5.706}, "sites": [["Sr", "4c", 0, 0.2881, 0.25], ["Sr", "4c", 0, 0.5528, 0.25], ["Nb", "4c", 0, 0.1608, 0.25], ["Nb", "4c", 0, 0.9444, 0.25], ["O", "4a", 0, 0, 0], ["O", "4c", 0, 0.4528, 0.25], ["O", "4c", 0, 0.6504, 0.25], ["O", "8f", 0, 0.0997, 0.0071], ["O", "8f", 0, 0.2072, 0.0117]], "relaxed_in": "r²SCAN", "starting_structure": "a guess, made by putting other elements into another crystal's structure, and relaxing or resizing it with learned potentials"}, "ground_state": {"method": "r²SCAN", "program": "our DFT code", "energy_above_hull_meV_per_atom": 6, "magnetic_order": "none"}, "notes_on_the_results": {"notes": ["The remaining notes are on the crystal's structure and ground state.", "The crystal lies 6 meV per atom above another structure of this formula, in space group Pna2_1."]}, "run_times": {"this_property": ["Our DFT code, r²SCAN single point with density of states, 2 runs (22 atoms, 245 k-points, 1,960-point k-mesh for the density of states): 56 to 63 s each on 16 vCPUs (AMD EPYC).", "Of these, the runs added for the analysis of the shells (methods run: r²SCAN) used 15 vCPU-minutes.", "Of these, the runs added for the analysis of the band edges (methods run: r²SCAN) used 17 vCPU-minutes.", "A calculation may also rest on runs that weren't added for it."]}}